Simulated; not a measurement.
{"material": "P6₃/mmc V₂AlC(0001) on Fm-3m BaO(100)", "family": "metals on semiconductors and insulators", "design": {"substrate": "BaO", "film": "V2AlC", "fit": 1}, "method": "One abrupt interface between two stoichiometric slabs in vacuum, at 0 K, with the film strained to the substrate. Indices are on the axes of each space group's standard setting. Each crystal was relaxed beforehand in r²SCAN+rVV10 in VASP. The learned potential PET-MAD ranked its faces and endings, and with D3 chose the arrangement, and but for magnetic metals and some other magnets set the film's thinning and inner displacements and each slab's far face, which DFT holds as they are. r²SCAN+rVV10 in our DFT code (PAW, 480 eV, dipole correction) relaxed up to 6 Å on each side of the interface, and the same atoms of each slab alone, for up to three pairs of endings. The values are those of the pair with the highest work of separation less the cost of its two cuts, which is the potential's less what the bare slabs gain in DFT. Band edges are those of the unstrained bulk crystals in HSE06, plus any spin–orbit shift from r²SCAN in VASP, lined up by the atoms' potentials in each slab's middle, and followed to the interface along any field there.", "check_against_measurements": {"summary": "The barriers were compared with published measurements on 249 pairs, whatever face was measured and with a pair's two barriers related by its measured gap, and were 0.45 eV off for electrons and 0.53 for holes (root mean square), with the largest misses on wide gaps. Their differences between two substrates under one metal beat predicting none, though for electrons only narrowly without the gaps of over 5 eV, but those between two metals on one substrate didn't: they were 0.44 eV off against 0.38, though 70% of those measured at 0.2 eV or more had the right sign. The works were compared with those of 62 pairs, mostly from liquid drops on ceramics or glass and then raised by 28% (the median by which the solid metals' calculated surface energies exceed their liquids' measured surface tensions), and were 0.76 J/m² too high on average, most of all on nitrides, SiC and diamond, and their differences were worse than predicting none (1.04 against 0.54 J/m²). The dipole is unchecked. Where two metals' barriers were calculated to differ by 0.65 eV or more, the measured difference was typically a third of that, so a ranking of metals is the calculation's, and may not hold in real contacts. The 25 electron barriers that were calculated at 0.6 eV or less, with 1.5 eV or more for holes, were 0.5 eV too low on average. About a fifth of the library was added after this comparison: most of its magnets, ordered alloys and semimetals, every crystal of over 24 atoms, and those with Pr, Nd or a noble gas. Eleven electron barriers with those metals, seven of them Cr's, were then 0.77 eV off, or 0.43 without Cr on BN, which was 2.2 eV too low. Three more were stopped unfinished.", "properties": {"electron barrier": {"bar": "missed, with an error in a change of substrate of 0.63 eV, against a bar of 0.40 and 1.31 for predicting no change", "least_change_taken_as_resolved": "0.65 eV"}, "hole barrier": {"bar": "missed, with an error in a change of substrate of 0.80 eV, against a bar of 0.40 and 1.71 for predicting no change", "least_change_taken_as_resolved": "0.8 eV"}}, "failed": {"a barrier's change between two metals on one substrate": "an error of 0.44 eV, against a bar of 0.40 and 0.38 for predicting no change", "work of separation": "an error in a change of 1.04 J/m², against a bar of 0.45 and 0.54 for predicting no change"}}, "known_limit": "Against measurements of liquid metals on crystals with a gap, this method's works of separation did worse than predicting no change. They are those of ideal, clean faces, and can be many times the measured ones, above all on diamond, SiC and nitrides. Our DFT code often warns that a k-mesh, which is shifted off Γ, lacks the crystal's symmetry. For 107 bulk crystals with that warning, the HSE06 gaps were within 0.1 eV of VASP's. Its effect on the slabs is untested.", "warnings": ["Nothing tests how far the two crystals would react in time, or whether this interface could be grown. Other faces, endings or oxygen contents can give very different values."], "caution": "Some of these results are doubtful; see the notes after them.", "substrate": {"formula": "BaO", "space_group": "Fm-3m", "lattice_lengths_A": [5.516, 5.516, 5.516], "face": "(100)", "cells_in_the_ending": 1, "outer_planes_before_relaxing": "BaO, BaO at 2.8 Å", "on_the_relaxed_bare_face": "each element's outermost atom lies at a depth of 0.0 Å for Ba and 0.1 Å for O", "hse06_gap_eV": 3.23, "r2scan_rvv10_gap_without_spin_orbit_coupling_eV": 2.27, "spin_orbit_coupling_included": true, "bare_ionisation_energy_eV": 4.07, "bare_electron_affinity_eV": 0.84}, "film": {"formula": "V2AlC", "space_group": "P6_3/mmc", "lattice_lengths_A": [2.88, 2.88, 13.097], "face": "(0001)", "cells_in_the_ending": 1, "outer_planes_before_relaxing": "V, C at 1.1 Å, V at 2.3 Å", "on_the_relaxed_bare_face": "each element's outermost atom lies at a depth of 0.0 Å for V, 1.1 Å for C and 4.4 Å for Al", "note": "The lattice lengths are the unstrained crystal's, and the bare levels the strained film's.", "bare_work_function_eV": 4.92}, "fit": "15 cells of V₂AlC(0001) on 7 of BaO(100), with [1-210] along [01-3], in 106.5 Å² and 218 atoms; the film is strained by +1.4% and −2.5% in the plane and +0.4% along its normal", "values": {"electron_barrier_eV": 0.67, "hole_barrier_eV": 2.56, "work_of_separation_J_per_m2": 1.09, "shortest_distance_across_A": 1.74, "interface_dipole_eV": 3.41}, "standard_errors": {}, "definitions": {"electron_barrier_eV": "The substrate's conduction edge less the Fermi level.", "hole_barrier_eV": "The Fermi level less the substrate's valence edge.", "work_of_separation_J_per_m2": "The energy to part the interface into two relaxed slabs, with the film still strained.", "shortest_distance_across_A": "The shortest distance between an atom of the substrate and one of the film.", "interface_dipole_eV": "How far joining raises the film's levels against the substrate's, from where a common vacuum level puts them."}, "search": ["the learned potential PET-MAD, with D3's dispersion, relaxed 32 placings of 2 pairs of endings, and has a work of separation of 1.43 J/m² for this one", "BaO ends, before relaxing and in one cell of its face, in BaO, BaO at 2.8 Å", "V₂AlC ends, before relaxing and in one cell of its face, in V, C at 1.1 Å, V at 2.3 Å"], "other_endings": ["in the same DFT with V₂AlC ending in Al, V at 2.1 Å, which ranks 0.39 J/m² behind: electron barrier 1.31 eV, hole barrier 1.91 eV, dipole +2.13 eV and work of separation 0.66 J/m², with a bare work function of 4.28 eV for V₂AlC and Al–O nearest across (its joined cell's furthest atom, of O, moved 1.29 Å; less sure, for a rearranged joined cell)"], "bonding": "shortest distance across 1.74 Å (V–O, the film's atom first); contacts within 1.17 times their covalent radii and 0.7 Å of both atoms' shortest: V–O 1.9 per nm² at 1.74 Å, V–Ba 16.9 per nm² at 3.46–4.02 Å", "structure": {"cell_A": [[3.901, 7.801, 0.0], [-11.702, 3.901, 0.0], [0.0, 0.0, 44.8]], "symbols": "Ba O Ba O Ba O Ba O Ba O Ba O Ba O Ba O Ba O Ba O Ba O Ba O Ba O Ba O Ba O Ba O Ba O Ba O Ba O Ba O Ba O Ba O Ba O Ba O Ba O Ba O Ba O Ba O Ba O Ba O Ba O Ba O Ba O Ba O Ba O Ba O Ba O Ba O Ba O Ba O Ba O Ba O Ba O Ba O Ba O Ba O Ba O Ba O Ba O Al V C V Al V C V Al V C V Al V C V Al V C V Al V C V Al V C V Al V C V Al V C V Al V C V Al V C V Al V C V Al V C V Al V C V Al V C V Al V C V Al V C V Al V C V Al V C V Al V C V Al V C V Al V C V Al V C V Al V C V Al V C V Al V C V Al V C V Al V C V Al V C V Al V C V", "substrate_atoms": 98, "positions_from_the_learned_potential_A": [[-7.8, 7.8, 6.88], [-5.86, 5.84, 7.02], [-5.85, 5.85, 9.61], [-7.81, 7.81, 9.55], [-7.8, 7.8, 12.39], [-5.85, 5.85, 12.39], [-5.85, 5.85, 15.15], [-7.8, 7.8, 15.15], [-7.8, 7.8, 17.91], [-5.85, 5.85, 17.91], [-5.86, 5.87, 20.69], [-7.81, 7.82, 20.71], [-7.87, 4.06, 23.55], [-5.71, 5.87, 23.19], [-7.8, 11.7, 6.88], [-5.86, 9.74, 7.02], [-5.85, 9.76, 9.61], [-0.01, 0.0, 9.55], [-7.8, 11.7, 12.39], [-5.85, 9.75, 12.39], [-5.85, 9.75, 15.15], [-7.8, 11.7, 15.15], [3.9, 7.8, 17.91], [-5.85, 9.75, 17.91], [-5.85, 9.76, 20.68], [-7.78, 11.69, 20.71], [-7.94, 7.83, 23.57], [-5.74, 9.8, 23.23], [-3.9, 7.8, 6.88], [-1.96, 5.84, 7.02], [-1.95, 5.85, 9.61], [-3.91, 7.81, 9.55], [-3.9, 7.8, 12.39], [-1.95, 5.85, 12.39], [-1.95, 5.85, 15.15], [-3.9, 7.8, 15.15], [-3.9, 7.8, 17.91], [-1.95, 5.85, 17.91], [-1.96, 5.84, 20.58], [-3.77, 7.82, 20.84], [-3.88, 3.91, 23.59], [-1.86, 5.37, 24.74], [-7.8, 3.9, 6.88], [-1.96, 9.74, 7.02], [-5.85, 1.95, 9.61], [-7.81, 3.9, 9.55], [-7.8, 3.9, 12.39], [-1.95, 9.75, 12.39], [-1.95, 9.75, 15.15], [-7.8, 3.9, 15.15], [-7.8, 3.9, 17.91], [-1.95, 9.75, 17.91], [-5.84, 1.96, 20.58], [-7.72, 3.87, 20.74], [-4.23, 7.84, 23.65], [-5.9, 2.49, 24.76], [-0.0, 3.9, 6.88], [-9.76, 5.84, 7.02], [-9.75, 5.85, 9.61], [-0.01, 3.9, 9.55], [-0.0, 3.9, 12.39], [-9.75, 5.85, 12.39], [-9.75, 5.85, 15.15], [-0.0, 3.9, 15.15], [-0.0, 3.9, 17.91], [-9.75, 5.85, 17.91], [-9.74, 5.85, 20.62], [-0.08, 3.94, 20.74], [-11.56, 3.87, 23.55], [-9.74, 5.86, 23.14], [-0.0, 7.8, 6.88], [1.95, 5.84, 7.02], [1.95, 5.85, 9.61], [-0.01, 7.81, 9.55], [-0.0, 7.8, 12.39], [1.95, 5.85, 12.39], [1.95, 5.85, 15.15], [-0.0, 7.8, 15.15], [-0.0, 7.8, 17.91], [1.95, 5.85, 17.91], [1.96, 5.84, 20.67], [-0.13, 7.79, 20.83], [0.08, 3.73, 23.54], [1.87, 5.83, 23.22], [-3.9, 3.9, 6.88], [-1.96, 1.94, 7.02], [-1.95, 1.95, 9.61], [-3.91, 3.9, 9.55], [-3.9, 3.9, 12.39], [-1.95, 1.95, 12.39], [-1.95, 1.95, 15.15], [-3.9, 3.9, 15.15], [-3.9, 3.9, 17.91], [-1.95, 1.95, 17.91], [-1.94, 1.93, 20.69], [-3.9, 3.9, 20.8], [0.34, 7.75, 23.64], [-2.07, 1.95, 23.18], [1.14, 3.96, 37.92], [-9.08, 7.17, 35.71], [-9.17, 8.82, 34.58], [1.15, 3.96, 33.44], [-9.06, 7.17, 31.29], [1.14, 3.97, 29.15], [-9.17, 8.81, 28.04], [-9.1, 7.17, 26.94], [-1.73, 3.7, 37.92], [-0.24, 3.01, 35.71], [-0.33, 4.65, 34.58], [-1.71, 3.7, 33.44], [-0.22, 3.01, 31.29], [-1.72, 3.75, 29.07], [-0.33, 4.65, 27.9], [-0.21, 2.95, 26.94], [-6.15, 5.78, 37.92], [-4.66, 5.09, 35.71], [-4.75, 6.74, 34.58], [-6.13, 5.78, 33.44], [-4.64, 5.09, 31.29], [-6.12, 5.77, 29.15], [-4.76, 6.74, 28.03], [-4.71, 5.14, 26.92], [-9.01, 5.52, 37.92], [-7.52, 4.83, 35.71], [-7.61, 6.48, 34.58], [-8.99, 5.52, 33.44], [-7.5, 4.83, 31.29], [-8.99, 5.52, 29.17], [-7.62, 6.48, 28.06], [-7.57, 4.88, 26.95], [-0.16, 1.36, 37.92], [-10.38, 4.57, 35.71], [-10.47, 6.22, 34.58], [-0.15, 1.36, 33.44], [-10.36, 4.57, 31.29], [-0.16, 1.37, 29.17], [-10.47, 6.21, 28.05], [-10.39, 4.56, 26.94], [-3.03, 1.1, 37.92], [2.36, 8.21, 35.71], [-1.63, 2.05, 34.58], [-3.01, 1.1, 33.44], [2.38, 8.21, 31.29], [-3.02, 1.11, 29.15], [-1.62, 2.05, 28.02], [2.37, 8.19, 26.95], [-4.59, 3.44, 37.92], [-3.1, 2.75, 35.71], [-3.19, 4.39, 34.58], [-4.57, 3.44, 33.44], [-3.08, 2.75, 31.29], [-4.6, 3.42, 29.07], [-3.2, 4.39, 27.89], [-3.08, 2.69, 26.92], [-7.45, 3.18, 37.92], [-5.96, 2.49, 35.71], [-6.05, 4.13, 34.58], [-7.43, 3.18, 33.44], [-5.94, 2.49, 31.29], [-7.39, 3.16, 29.07], [-6.06, 4.13, 27.91], [-5.98, 2.48, 26.5], [-6.41, 10.72, 37.92], [-4.92, 10.03, 35.71], [-8.91, 3.87, 34.58], [-6.39, 10.72, 33.44], [-4.9, 10.03, 31.29], [-6.38, 10.72, 29.16], [-8.91, 3.87, 28.02], [-4.99, 10.03, 26.9], [2.44, 6.56, 37.92], [-7.78, 9.77, 35.71], [-7.87, 11.42, 34.58], [2.45, 6.56, 33.44], [-7.76, 9.77, 31.29], [2.44, 6.56, 29.17], [-7.87, 11.41, 28.06], [-7.79, 9.77, 26.96], [-0.42, 6.3, 37.92], [1.06, 5.61, 35.71], [0.97, 7.26, 34.58], [-0.41, 6.3, 33.44], [1.08, 5.61, 31.29], [-0.44, 6.27, 29.08], [0.98, 7.24, 28.02], [1.11, 5.58, 26.89], [-1.99, 8.64, 37.92], [-0.5, 7.95, 35.71], [-4.49, 1.79, 34.58], [-1.97, 8.64, 33.44], [-0.48, 7.95, 31.29], [-1.97, 8.68, 29.08], [-4.5, 1.8, 27.92], [-0.47, 7.94, 26.95], [-4.85, 8.38, 37.92], [-3.36, 7.69, 35.71], [-3.45, 9.34, 34.58], [-4.83, 8.38, 33.44], [-3.34, 7.69, 31.29], [-4.82, 8.39, 29.15], [-3.46, 9.35, 27.92], [-3.41, 7.68, 26.96], [-7.71, 8.12, 37.92], [-6.22, 7.43, 35.71], [-6.31, 9.08, 34.58], [-7.69, 8.12, 33.44], [-6.2, 7.43, 31.29], [-7.7, 8.12, 29.17], [-6.32, 9.07, 28.05], [-6.26, 7.44, 26.95], [-3.29, 6.04, 37.92], [-1.8, 5.35, 35.71], [-1.89, 7.0, 34.58], [-3.27, 6.04, 33.44], [-1.78, 5.35, 31.29], [-3.23, 6.02, 29.08], [-1.89, 6.98, 27.92], [-1.81, 5.35, 26.49]], "relaxed_positions_A": [[-7.8, 7.8, 6.88], [-5.86, 5.84, 7.02], [-5.85, 5.85, 9.61], [-7.81, 7.81, 9.55], [-7.8, 7.8, 12.39], [-5.85, 5.85, 12.39], [-5.85, 5.85, 15.15], [-7.8, 7.8, 15.15], [-7.8, 7.8, 17.91], [-5.85, 5.85, 17.91], [-5.86, 5.88, 20.69], [-7.82, 7.82, 20.67], [-7.86, 4.13, 23.57], [-5.72, 5.89, 23.19], [-7.8, 11.7, 6.88], [-5.86, 9.74, 7.02], [-5.85, 9.76, 9.61], [-0.01, 0.0, 9.55], [-7.8, 11.7, 12.39], [-5.85, 9.75, 12.39], [-5.85, 9.75, 15.15], [-7.8, 11.7, 15.15], [3.9, 7.8, 17.91], [-5.85, 9.75, 17.91], [-5.86, 9.77, 20.66], [-7.79, 11.68, 20.67], [-7.93, 7.86, 23.55], [-5.77, 9.77, 23.19], [-3.9, 7.8, 6.88], [-1.96, 5.84, 7.02], [-1.95, 5.85, 9.61], [-3.91, 7.81, 9.55], [-3.9, 7.8, 12.39], [-1.95, 5.85, 12.39], [-1.95, 5.85, 15.15], [-3.9, 7.8, 15.15], [-3.9, 7.8, 17.91], [-1.95, 5.85, 17.91], [-1.95, 5.84, 20.61], [-3.76, 7.82, 20.8], [-3.89, 3.92, 23.64], [-1.85, 5.43, 24.78], [-7.8, 3.9, 6.88], [-1.96, 9.74, 7.02], [-5.85, 1.95, 9.61], [-7.81, 3.9, 9.55], [-7.8, 3.9, 12.39], [-1.95, 9.75, 12.39], [-1.95, 9.75, 15.15], [-7.8, 3.9, 15.15], [-7.8, 3.9, 17.91], [-1.95, 9.75, 17.91], [-5.84, 1.97, 20.61], [-7.72, 3.87, 20.71], [-4.22, 7.87, 23.62], [-5.92, 2.44, 24.77], [-0.0, 3.9, 6.88], [-9.76, 5.84, 7.02], [-9.75, 5.85, 9.61], [-0.01, 3.9, 9.55], [0.0, 3.9, 12.39], [-9.75, 5.85, 12.39], [-9.75, 5.85, 15.15], [0.0, 3.9, 15.15], [0.0, 3.9, 17.91], [-9.75, 5.85, 17.91], [-9.75, 5.85, 20.62], [-0.08, 3.93, 20.71], [-11.56, 3.82, 23.55], [-9.75, 5.85, 23.14], [-0.0, 7.8, 6.88], [1.95, 5.84, 7.02], [1.95, 5.85, 9.61], [-0.01, 7.81, 9.55], [0.0, 7.8, 12.39], [1.95, 5.85, 12.39], [1.95, 5.85, 15.15], [0.0, 7.8, 15.15], [0.0, 7.8, 17.91], [1.95, 5.85, 17.91], [1.96, 5.83, 20.66], [-0.14, 7.78, 20.8], [0.06, 3.66, 23.58], [1.89, 5.85, 23.19], [-3.9, 3.9, 6.88], [-1.96, 1.94, 7.02], [-1.95, 1.95, 9.61], [-3.91, 3.9, 9.55], [-3.9, 3.9, 12.39], [-1.95, 1.95, 12.39], [-1.95, 1.95, 15.15], [-3.9, 3.9, 15.15], [-3.9, 3.9, 17.91], [-1.95, 1.95, 17.91], [-1.94, 1.93, 20.69], [-3.9, 3.9, 20.75], [0.33, 7.73, 23.63], [-2.09, 1.96, 23.2], [1.15, 3.96, 37.95], [-9.07, 7.17, 35.74], [-9.15, 8.82, 34.61], [1.17, 3.96, 33.47], [-9.05, 7.17, 31.32], [1.16, 3.97, 29.16], [-9.17, 8.81, 28.03], [-9.1, 7.16, 26.96], [-1.71, 3.7, 37.95], [-0.23, 3.01, 35.74], [-0.31, 4.66, 34.61], [-1.69, 3.7, 33.47], [-0.21, 3.01, 31.32], [-1.71, 3.75, 29.12], [-0.33, 4.67, 27.95], [-0.27, 2.99, 26.98], [-6.13, 5.78, 37.95], [-4.65, 5.09, 35.74], [-4.73, 6.74, 34.61], [-6.12, 5.78, 33.47], [-4.63, 5.09, 31.32], [-6.12, 5.77, 29.18], [-4.76, 6.73, 28.06], [-4.68, 5.12, 26.97], [-8.99, 5.52, 37.95], [-7.51, 4.83, 35.74], [-7.59, 6.48, 34.61], [-8.98, 5.52, 33.47], [-7.49, 4.83, 31.32], [-8.98, 5.51, 29.18], [-7.61, 6.47, 28.05], [-7.56, 4.83, 26.98], [-0.15, 1.36, 37.95], [-10.37, 4.57, 35.74], [-10.45, 6.22, 34.61], [-0.13, 1.36, 33.47], [-10.35, 4.57, 31.32], [-0.14, 1.37, 29.19], [-10.47, 6.22, 28.05], [-10.41, 4.57, 26.97], [-3.01, 1.1, 37.95], [2.37, 8.21, 35.74], [-1.61, 2.06, 34.61], [-3.0, 1.1, 33.47], [2.39, 8.21, 31.32], [-3.01, 1.11, 29.18], [-1.63, 2.05, 28.06], [2.35, 8.21, 26.97], [-4.57, 3.44, 37.95], [-3.09, 2.75, 35.74], [-3.17, 4.4, 34.61], [-4.56, 3.44, 33.47], [-3.07, 2.75, 31.32], [-4.6, 3.42, 29.12], [-3.19, 4.4, 27.96], [-3.09, 2.73, 26.96], [-7.43, 3.18, 37.95], [-5.95, 2.49, 35.74], [-6.03, 4.14, 34.61], [-7.42, 3.18, 33.47], [-5.93, 2.49, 31.32], [-7.39, 3.15, 29.11], [-6.05, 4.11, 27.95], [-5.95, 2.46, 26.52], [-6.39, 10.72, 37.95], [-4.91, 10.03, 35.74], [-8.89, 3.88, 34.61], [-6.38, 10.73, 33.47], [-4.89, 10.03, 31.32], [-6.38, 10.72, 29.18], [-8.91, 3.86, 28.04], [-4.97, 10.03, 26.93], [2.45, 6.56, 37.95], [-7.77, 9.77, 35.74], [-7.85, 11.42, 34.61], [2.47, 6.56, 33.47], [-7.75, 9.77, 31.32], [2.45, 6.56, 29.18], [-7.87, 11.41, 28.05], [-7.8, 9.77, 26.97], [-0.41, 6.3, 37.95], [1.07, 5.61, 35.74], [0.99, 7.26, 34.61], [-0.39, 6.3, 33.47], [1.09, 5.61, 31.32], [-0.43, 6.28, 29.13], [0.98, 7.25, 28.05], [1.08, 5.63, 26.93], [-1.97, 8.64, 37.95], [-0.49, 7.95, 35.74], [-4.47, 1.8, 34.61], [-1.95, 8.65, 33.47], [-0.47, 7.95, 31.32], [-1.98, 8.68, 29.11], [-4.5, 1.8, 27.97], [-0.49, 7.94, 26.98], [-4.83, 8.38, 37.95], [-3.35, 7.69, 35.74], [-3.43, 9.34, 34.61], [-4.82, 8.39, 33.47], [-3.33, 7.69, 31.32], [-4.82, 8.38, 29.17], [-3.45, 9.34, 27.93], [-3.4, 7.64, 26.98], [-7.69, 8.12, 37.95], [-6.21, 7.43, 35.74], [-6.29, 9.08, 34.61], [-7.68, 8.13, 33.47], [-6.19, 7.43, 31.32], [-7.69, 8.12, 29.18], [-6.31, 9.07, 28.03], [-6.25, 7.41, 26.97], [-3.27, 6.04, 37.95], [-1.79, 5.35, 35.74], [-1.87, 7.0, 34.61], [-3.26, 6.04, 33.47], [-1.77, 5.35, 31.32], [-3.22, 6.02, 29.12], [-1.88, 6.98, 27.97], [-1.82, 5.36, 26.51]], "largest_force_eV_per_A": 0.06}, "notes_on_the_results": {"warnings": ["The joined cell has rearranged, moving an atom of O in BaO by 1.4 Å, and another search could end elsewhere."]}, "run_times": ["structure search with the learned potential PET-MAD and D3 (218 atoms): 482 s on 16 vCPUs (AMD EPYC).", "r²SCAN+rVV10 potentials and edges of a bulk crystal in our DFT code (2 atoms): 4 s on 16 vCPUs (AMD EPYC).", "HSE06 band edges of a bulk crystal in our DFT code (2 atoms): 5 s on 16 vCPUs (AMD EPYC).", "r²SCAN+rVV10 relaxation of a slab in our DFT code, 5 runs (98 to 218 atoms): 40 to 3,250 s each on 16 vCPUs (AMD EPYC, Intel Xeon).", "r²SCAN+rVV10 single point of a slab in our DFT code, 2 runs (218 atoms): 287 to 483 s each on 60 vCPUs (AMD EPYC).", "r²SCAN+rVV10 single point of a slab in our DFT code, 3 runs (98 to 120 atoms): 97 to 234 s each on 16 vCPUs (AMD EPYC, Intel Xeon)."]}